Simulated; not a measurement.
{"series": "Adsorption of the hydrogen halides on bare α-quartz SiO₂(0001), closed by siloxane bridges", "what_changes": "the halogen", "about": "These values are gathered from the members' own records, and the series may have further members that aren't given here. A pair of members is compared in the methods that have both. The methods disagree on it if two put it in opposite orders, each by more than any stated margin, and it's otherwise too close to tell if one is within that margin. Signs are counted likewise. A percentage is null where the mean size is within the margin. Agreement between methods doesn't show that they're right.", "quantities": [{"quantity": "adsorption energy, in eV", "methods_and_checks": ["Plane-wave PAW DFT, with one adsorbate in a periodic slab's cell. A learned potential proposed the poses, r²SCAN+rVV10 relaxed the best, and the other functionals took its lowest structure, which they relaxed again on metals and left as it was elsewhere, so another form may be lower in them. Each value is for the lowest structure found in which the adsorbate stays whole, counted from the clean slab and the free adsorbate, and is negative for binding. A member that reacted in every start, or in effect in its lowest structure, is missing. Reactions weren't searched for and no barrier was calculated, so a member with no remark on a lower product may be only metastable too. Members can also differ in their cell, as each one's coverage shows, and unlike surfaces in their slab's thickness and in how fully they're ended."], "members": [{"member": "HF", "note": "0.7 per nm²; hydrogen-bonded; its class is unchecked against measurements", "r²SCAN+rVV10": -0.26, "rev-vdW-DF2": -0.22, "RPBE-D3": -0.22, "HSE06-D3": -0.22, "ωB97M-V": -0.23}, {"member": "HCl", "note": "0.7 per nm²; hydrogen-bonded; its class is unchecked against measurements", "r²SCAN+rVV10": -0.21, "rev-vdW-DF2": -0.19, "RPBE-D3": -0.24, "HSE06-D3": -0.24, "ωB97M-V": -0.21}, {"member": "HBr", "note": "0.7 per nm²; no bond to the surface; its class is unchecked against measurements", "r²SCAN+rVV10": -0.21, "rev-vdW-DF2": -0.19, "RPBE-D3": -0.24, "HSE06-D3": -0.26, "ωB97M-V": -0.21}], "agreement": {"margin": 0.05, "all methods": {"on_each_member's_sign": {"agree": 3, "disagree": 0}, "on_each_pair's_order": {"agree": 0, "disagree": 0, "too_close_to_tell": 3}}, "rev-vdW-DF2 against r²SCAN+rVV10": {"on_each_member's_sign": {"agree": 3, "disagree": 0}, "on_each_pair's_order": {"agree": 0, "disagree": 0, "too_close_to_tell": 3}, "mean_difference": 0.0267, "mean_absolute_difference_as_percent_of_the_mean_size": 11.8, "mean_absolute_difference_in_changes_between_members_as_percent_of_their_mean_size": null}, "RPBE-D3 against r²SCAN+rVV10": {"on_each_member's_sign": {"agree": 3, "disagree": 0}, "on_each_pair's_order": {"agree": 0, "disagree": 0, "too_close_to_tell": 3}, "mean_difference": -0.00667, "mean_absolute_difference_as_percent_of_the_mean_size": 14.7, "mean_absolute_difference_in_changes_between_members_as_percent_of_their_mean_size": null}, "HSE06-D3 against r²SCAN+rVV10": {"on_each_member's_sign": {"agree": 3, "disagree": 0}, "on_each_pair's_order": {"agree": 0, "disagree": 0, "too_close_to_tell": 3}, "mean_difference": -0.0133, "mean_absolute_difference_as_percent_of_the_mean_size": 17.6, "mean_absolute_difference_in_changes_between_members_as_percent_of_their_mean_size": null}, "ωB97M-V against r²SCAN+rVV10": {"on_each_member's_sign": {"agree": 3, "disagree": 0}, "on_each_pair's_order": {"agree": 0, "disagree": 0, "too_close_to_tell": 3}, "mean_difference": 0.01, "mean_absolute_difference_as_percent_of_the_mean_size": 4.4, "mean_absolute_difference_in_changes_between_members_as_percent_of_their_mean_size": null}}}]}